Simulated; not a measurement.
{"series": "Ordered monolayers: R–PO(OH)₂ → RPO₃H* + H*; bare Cu₂O(111); 3.23 molecules per nm²", "what_changes": "the tail", "about": "These values are gathered from the members' own records, and the series may have further members that aren't given here. A pair of members is compared in the methods that have both. The methods disagree on it if two put it in opposite orders, each by more than any stated margin, and it's otherwise too close to tell if one is within that margin. Signs are counted likewise. A percentage is null where the mean size is within the margin. Agreement between methods doesn't show that they're right.", "quantities": [{"quantity": "the energy of the equation, per molecule, in eV", "methods_and_checks": ["Plane-wave PAW DFT in VASP 6.6.1, at 0 K with no vibrations. rev-vdW-DF2 relaxed the structures, and r²SCAN+rVV10, optB88-vdW and BEEF-vdW are single points on those. These calculations missed our marks against measured monolayers, as their changes of work function are off by 69 to 87%, mostly too negative, and their energies are unchecked. A second, harder search of 55 random layers found a packing over 0.1 eV lower for 3 of them, by up to 0.3 eV (16%). It moved their changes of work function, which depend strongly on the packing, by about 0.14 eV (12%) on average, and by up to 1.6 eV."], "members": [{"member": "R = ethyl", "note": "One of the face's Cu has moved by 1.5 Å under the layer, and the values include that change of the face.", "rev-vdW-DF2": -2.25, "r²SCAN+rVV10": -2.44, "optB88-vdW": -2.44, "BEEF-vdW": -1.98}, {"member": "R = butyl", "note": "One of the face's Cu has moved by 1.6 Å under the layer, and the values include that change of the face.", "rev-vdW-DF2": -2.4, "r²SCAN+rVV10": -2.59, "optB88-vdW": -2.65, "BEEF-vdW": -2.13}, {"member": "R = 1H,1H,2H,2H-perfluorohexyl", "note": "One of the face's Cu has moved by 1.5 Å under the layer, and the values include that change of the face.", "rev-vdW-DF2": -2.6, "r²SCAN+rVV10": -2.88, "optB88-vdW": -3.0, "BEEF-vdW": -2.45}, {"member": "R = pentafluorophenyl", "note": "One of the face's Cu has moved by 1.1 Å under the layer, and the values include that change of the face.", "rev-vdW-DF2": -2.68, "r²SCAN+rVV10": -2.95, "optB88-vdW": -3.0, "BEEF-vdW": -2.42}, {"member": "R = phenyl", "note": "One of the face's Cu has moved by 1.6 Å under the layer, and the values include that change of the face.", "rev-vdW-DF2": -2.42, "r²SCAN+rVV10": -2.62, "optB88-vdW": -2.67, "BEEF-vdW": -2.16}, {"member": "R = benzyl", "note": "One of the face's Cu has moved by 1.4 Å under the layer, and the values include that change of the face.", "rev-vdW-DF2": -2.53, "r²SCAN+rVV10": -2.75, "optB88-vdW": -2.8, "BEEF-vdW": -2.07}, {"member": "R = 1H,1H,2H,2H-perfluorodecyl", "note": "One of the face's Cu has moved by 1.4 Å under the layer, and the values include that change of the face.", "rev-vdW-DF2": -2.87, "r²SCAN+rVV10": -3.22, "optB88-vdW": -3.53, "BEEF-vdW": -2.89}, {"member": "R = 11-aminoundecyl", "note": "One of the face's Cu has moved by 1.4 Å under the layer, and the values include that change of the face.", "rev-vdW-DF2": -3.03, "r²SCAN+rVV10": -3.18, "optB88-vdW": -3.52, "BEEF-vdW": -2.73}, {"member": "R = 11-hydroxyundecyl", "note": "One of the face's Cu has moved by 1.4 Å under the layer, and the values include that change of the face.", "rev-vdW-DF2": -3.03, "r²SCAN+rVV10": -3.2, "optB88-vdW": -3.53, "BEEF-vdW": -2.72}, {"member": "R = undec-10-enyl", "note": "One of the face's Cu has moved by 1.4 Å under the layer, and the values include that change of the face.", "rev-vdW-DF2": -2.91, "r²SCAN+rVV10": -3.08, "optB88-vdW": -3.38, "BEEF-vdW": -2.6}, {"member": "R = undecyl", "note": "One of the face's Cu has moved by 1.6 Å under the layer, and the values include that change of the face.", "rev-vdW-DF2": -2.93, "r²SCAN+rVV10": -3.09, "optB88-vdW": -3.41, "BEEF-vdW": -2.66}, {"member": "R = 12,12,12-trifluorododecyl", "note": "One of the face's Cu has moved by 1.3 Å under the layer, and the values include that change of the face.", "rev-vdW-DF2": -3.09, "r²SCAN+rVV10": -3.25, "optB88-vdW": -3.62, "BEEF-vdW": -2.83}, {"member": "R = biphenyl-4-yl", "note": "One of the face's Cu has moved by 1.5 Å under the layer, and the values include that change of the face.", "rev-vdW-DF2": -2.8, "r²SCAN+rVV10": -3.02, "optB88-vdW": -3.21, "BEEF-vdW": -2.48}, {"member": "R = octadecyl", "note": "One of the face's Cu has moved by 1.3 Å under the layer, and the values include that change of the face.", "rev-vdW-DF2": -3.5, "r²SCAN+rVV10": -3.64, "optB88-vdW": -4.2, "BEEF-vdW": -3.13}], "agreement": {"margin": 0.1, "all methods": {"on_each_member's_sign": {"agree": 14, "disagree": 0}, "on_each_pair's_order": {"agree": 68, "disagree": 2, "too_close_to_tell": 21}}, "r²SCAN+rVV10 against rev-vdW-DF2": {"on_each_member's_sign": {"agree": 14, "disagree": 0}, "on_each_pair's_order": {"agree": 72, "disagree": 0, "too_close_to_tell": 19}, "mean_difference": -0.205, "mean_absolute_difference_as_percent_of_the_mean_size": 7.4, "mean_absolute_difference_in_changes_between_members_as_percent_of_their_mean_size": 16.8}, "optB88-vdW against rev-vdW-DF2": {"on_each_member's_sign": {"agree": 14, "disagree": 0}, "on_each_pair's_order": {"agree": 76, "disagree": 0, "too_close_to_tell": 15}, "mean_difference": -0.423, "mean_absolute_difference_as_percent_of_the_mean_size": 15.2, "mean_absolute_difference_in_changes_between_members_as_percent_of_their_mean_size": 46.6}, "BEEF-vdW against rev-vdW-DF2": {"on_each_member's_sign": {"agree": 14, "disagree": 0}, "on_each_pair's_order": {"agree": 71, "disagree": 2, "too_close_to_tell": 18}, "mean_difference": 0.271, "mean_absolute_difference_as_percent_of_the_mean_size": 9.8, "mean_absolute_difference_in_changes_between_members_as_percent_of_their_mean_size": 28.1}}}, {"quantity": "the change of work function, in eV", "methods_and_checks": ["Plane-wave PAW DFT in VASP 6.6.1, at 0 K with no vibrations. rev-vdW-DF2 relaxed the structures, and r²SCAN+rVV10, optB88-vdW and BEEF-vdW are single points on those. These calculations missed our marks against measured monolayers, as their changes of work function are off by 69 to 87%, mostly too negative, and their energies are unchecked. A second, harder search of 55 random layers found a packing over 0.1 eV lower for 3 of them, by up to 0.3 eV (16%). It moved their changes of work function, which depend strongly on the packing, by about 0.14 eV (12%) on average, and by up to 1.6 eV."], "members": [{"member": "R = ethyl", "note": "One of the face's Cu has moved by 1.5 Å under the layer, and the values include that change of the face.", "rev-vdW-DF2": -0.89, "r²SCAN+rVV10": -0.88, "optB88-vdW": -0.89, "BEEF-vdW": -0.75}, {"member": "R = butyl", "note": "One of the face's Cu has moved by 1.6 Å under the layer, and the values include that change of the face.", "rev-vdW-DF2": -0.78, "r²SCAN+rVV10": -0.77, "optB88-vdW": -0.77, "BEEF-vdW": -0.65}, {"member": "R = 1H,1H,2H,2H-perfluorohexyl", "note": "One of the face's Cu has moved by 1.5 Å under the layer, and the values include that change of the face.", "rev-vdW-DF2": 0.72, "r²SCAN+rVV10": 0.75, "optB88-vdW": 0.74, "BEEF-vdW": 0.87}, {"member": "R = pentafluorophenyl", "note": "One of the face's Cu has moved by 1.1 Å under the layer, and the values include that change of the face.", "rev-vdW-DF2": 0.56, "r²SCAN+rVV10": 0.56, "optB88-vdW": 0.58, "BEEF-vdW": 0.73}, {"member": "R = phenyl", "note": "One of the face's Cu has moved by 1.6 Å under the layer, and the values include that change of the face.", "rev-vdW-DF2": -0.91, "r²SCAN+rVV10": -0.91, "optB88-vdW": -0.91, "BEEF-vdW": -0.78}, {"member": "R = benzyl", "note": "One of the face's Cu has moved by 1.4 Å under the layer, and the values include that change of the face.", "rev-vdW-DF2": -0.89, "r²SCAN+rVV10": -0.9, "optB88-vdW": -0.89, "BEEF-vdW": -0.76}, {"member": "R = 1H,1H,2H,2H-perfluorodecyl", "note": "One of the face's Cu has moved by 1.4 Å under the layer, and the values include that change of the face.", "rev-vdW-DF2": 0.38, "r²SCAN+rVV10": 0.4, "optB88-vdW": 0.39, "BEEF-vdW": 0.54}, {"member": "R = 11-aminoundecyl", "note": "One of the face's Cu has moved by 1.4 Å under the layer, and the values include that change of the face.", "rev-vdW-DF2": -1.54, "r²SCAN+rVV10": -1.54, "optB88-vdW": -1.53, "BEEF-vdW": -1.38}, {"member": "R = 11-hydroxyundecyl", "note": "One of the face's Cu has moved by 1.4 Å under the layer, and the values include that change of the face.", "rev-vdW-DF2": -0.58, "r²SCAN+rVV10": -0.57, "optB88-vdW": -0.57, "BEEF-vdW": -0.44}, {"member": "R = undec-10-enyl", "note": "One of the face's Cu has moved by 1.4 Å under the layer, and the values include that change of the face.", "rev-vdW-DF2": -0.57, "r²SCAN+rVV10": -0.56, "optB88-vdW": -0.57, "BEEF-vdW": -0.44}, {"member": "R = undecyl", "note": "One of the face's Cu has moved by 1.6 Å under the layer, and the values include that change of the face.", "rev-vdW-DF2": -0.73, "r²SCAN+rVV10": -0.72, "optB88-vdW": -0.72, "BEEF-vdW": -0.6}, {"member": "R = 12,12,12-trifluorododecyl", "note": "One of the face's Cu has moved by 1.3 Å under the layer, and the values include that change of the face.", "rev-vdW-DF2": 0.13, "r²SCAN+rVV10": 0.15, "optB88-vdW": 0.14, "BEEF-vdW": 0.27}, {"member": "R = biphenyl-4-yl", "note": "One of the face's Cu has moved by 1.5 Å under the layer, and the values include that change of the face.", "rev-vdW-DF2": -0.79, "r²SCAN+rVV10": -0.79, "optB88-vdW": -0.79, "BEEF-vdW": -0.67}, {"member": "R = octadecyl", "note": "One of the face's Cu has moved by 1.3 Å under the layer, and the values include that change of the face.", "rev-vdW-DF2": -0.77, "r²SCAN+rVV10": -0.76, "optB88-vdW": -0.77, "BEEF-vdW": -0.64}], "agreement": {"margin": 0.3, "all methods": {"on_each_member's_sign": {"agree": 13, "disagree": 0, "too_close_to_tell": 1}, "on_each_pair's_order": {"agree": 58, "disagree": 0, "too_close_to_tell": 33}}, "r²SCAN+rVV10 against rev-vdW-DF2": {"on_each_member's_sign": {"agree": 13, "disagree": 0, "too_close_to_tell": 1}, "on_each_pair's_order": {"agree": 58, "disagree": 0, "too_close_to_tell": 33}, "mean_difference": 0.00857, "mean_absolute_difference_as_percent_of_the_mean_size": 1.4, "mean_absolute_difference_in_changes_between_members_as_percent_of_their_mean_size": 1.6}, "optB88-vdW against rev-vdW-DF2": {"on_each_member's_sign": {"agree": 13, "disagree": 0, "too_close_to_tell": 1}, "on_each_pair's_order": {"agree": 58, "disagree": 0, "too_close_to_tell": 33}, "mean_difference": 0.00714, "mean_absolute_difference_as_percent_of_the_mean_size": 1.0, "mean_absolute_difference_in_changes_between_members_as_percent_of_their_mean_size": 1.1}, "BEEF-vdW against rev-vdW-DF2": {"on_each_member's_sign": {"agree": 13, "disagree": 0, "too_close_to_tell": 1}, "on_each_pair's_order": {"agree": 58, "disagree": 0, "too_close_to_tell": 33}, "mean_difference": 0.14, "mean_absolute_difference_as_percent_of_the_mean_size": 19.1, "mean_absolute_difference_in_changes_between_members_as_percent_of_their_mean_size": 2.2}}}]}